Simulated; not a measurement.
{"formula": "Zr5NiAs3", "space_group": "P6_3/mcm", "property": "plasma frequency and Fermi velocity", "method": {"name": "r²SCAN", "program": "The DFT code and BoltzTraP2 26.3.1", "known_error": "In our tests on 28 metals, its plasma frequencies missed the measured ones by 13% in the median and were mostly too high, most of all in the magnets Fe and FeSn, at 1.7 and 2.6 times the measured."}, "notes": ["BoltzTraP2 interpolated the bands from 360 irreducible k-points. The sums over the Fermi surface are at 300 K, without spin–orbit coupling. The plasma frequency is Drude's, unscreened. All electrons are taken to have one mean free path λ, which isn't calculated. Correlations that make electrons heavier are left out."], "structure": {"cell": {"a": 8.215, "c": 5.585}, "sites": [["Zr", "4d", "1/3", "2/3", 0], ["Zr", "6g", 0.2649, 0, 0.25], ["Ni", "2b", 0, 0, 0], ["As", "6g", 0.6152, 0, 0.25]], "relaxed_in": "r²SCAN", "starting_structure": "a guess, made by putting other elements into another crystal's structure, and relaxing or resizing it with learned potentials"}, "values": {"plasma_frequency_eV": 3.34, "rms_fermi_velocity_1e5_m_per_s": 3.38, "resistivity_times_mean_free_path_1e-16_ohm_m2": 16.4, "lowest_plasma_frequency_eV": 2.18, "highest_plasma_frequency_eV": 4.9, "resistivity_times_mean_free_path_along_best_axis_1e-16_ohm_m2": 7.97, "resistivity_times_mean_free_path_along_worst_axis_1e-16_ohm_m2": 35.0}, "ground_state": {"method": "r²SCAN", "program": "dft", "energy_above_hull_meV_per_atom": 82, "magnetic_order": "none"}, "notes_on_the_results": {"notes": ["The plasma frequency is 2.18 eV in the ab plane and 4.90 along c, with a root mean square of 3.34. On their own k-mesh, these sums have 0.68 states per eV and atom at the Fermi level.", "The resistivity times λ is 35.0 × 10⁻¹⁶ Ω m² in the ab plane and 7.97 along c, with a harmonic mean of 16.4."]}, "run_times": {"this_property": ["r²SCAN single point with band energies, 7 runs (18 atoms, 175 k-points): from 18 s (bands at 70 k-points) to 48 s (bands at 320 k-points) on 16 vCPUs (Intel Xeon), summing to 3.8 min.", "BoltzTraP2, band interpolation and Boltzmann transport, 4 runs (18 atoms, 10 bands): from 3 s (70 irreducible k-points) to 5 s (360 irreducible k-points) on 4 vCPUs (AMD EPYC), summing to 15 s.", "Together these used 61 vCPU-minutes."]}}